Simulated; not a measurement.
{"formula": "EuGe2I6", "space_group": "C2/m", "property": "orbital make-up of the electronic states", "method": {"name": "r²SCAN+rVV10, with Löwdin's projections of the states", "program": "our DFT code", "known_error": "In our tests on 61 crystals, our DFT code and VASP agreed within 0.05 eV on a centre and 1 point on a share nine times in ten, but another choice of orbitals often changes a share by 10 to 60% of itself, and typically moves a centre by 0.1 eV, or by 0.3 for an early metal's d and 0.7 for a metal's p."}, "notes": ["Our DFT code projects the states on free atoms' orbitals, made orthogonal by Löwdin's method, and our own script averages over energy, so counts and shares are approximate.", "A shell's centre is the mean energy of the middle 80% of its filled states, over all its element's atoms, and its marks are the means around their 10% and 90% points. Its count includes its share of the bonds, so a formally empty shell has one too.", "Energies are from the valence-band top, and states are counted down to −12 eV, or −17 for Eu 5d, Ge 4s, Ge 4p and I 5p. A shell may have gaps between its marks, so its centre is a mean and needn't be a level. Weight in a distant band can pull a mark far out, and the centre too.", "The shares of the highest filled and the lowest empty state are means over any states that are degenerate with them. Those within 0.3 eV can differ, since a flatter band nearby can outweigh that state.", "The rest of the states lies in shells that aren't named, such as most elements' outer s, or in no orbital, as between the atoms. Most metals' empty p shells aren't projected on, so their neighbours' counts and shares take in part of that weight.", "The d shell of Eu is wide enough to take in part of the neighbours' states, so its weight in the filled states can be too high.", "These states are calculated without spin–orbit coupling, which would split Eu 4f and I 5p, and could mix or swap the make-up of the band edges.", "The remaining notes are on the crystal's structure and ground state.", "r²SCAN can make the volume of a compound of divalent Eu 5% too small.", "r²SCAN puts europium's filled 4f states too high, so the real gap may be much wider than r²SCAN's.", "The ground state's two gaps alone don't show whether spin–orbit coupling has inverted the bands.", "With spin–orbit coupling a gap in r²SCAN+rVV10 is usually too narrow, unless the bands are inverted, so it needn't be nearer the real one than the gap without.", "r²SCAN+rVV10 can choose the wrong magnetic order, or give one to a crystal that really has none."], "caution": "The crystal's structure or ground state is in some doubt; see the notes after the results.", "structure": {"cell": {"a": 18.599, "b": 4.348, "c": 8.746, "beta": 101.82}, "sites": [["Eu", "2a", 0, 0, 0], ["Ge", "4i", 0.33, 0, 0.66], ["I", "4i", 0.1766, 0, 0.1026], ["I", "4i", 0.1671, 0, 0.5792], ["I", "4i", 0.4978, 0, 0.732]], "relaxed_in": "r²SCAN+rVV10", "starting_structure": "a guess, made by putting other elements into another crystal's structure, and relaxing or resizing it with learned potentials"}, "values": {"filled_shells": {"Eu 5d": {"electrons_per_atom": 1.4, "centre_eV": null, "lower_mark_eV": null, "upper_mark_eV": -2.9}, "Eu 4f": {"electrons_per_atom": 7.0, "centre_eV": -0.12, "lower_mark_eV": -0.2, "upper_mark_eV": -0.1}, "Ge 4s": {"electrons_per_atom": 2.0, "centre_eV": -8.39, "lower_mark_eV": -11.1, "upper_mark_eV": -2.4}, "Ge 4p": {"electrons_per_atom": 1.8, "centre_eV": null, "lower_mark_eV": null, "upper_mark_eV": -3.8}, "I 5p": {"electrons_per_atom": 5.2, "centre_eV": -3.85, "lower_mark_eV": -5.4, "upper_mark_eV": -2.7}}, "shares_within_0.3_eV_of_the_valence_band_top_percent": {"Eu 4f": 98, "I 5p": 1}, "shares_within_0.3_eV_of_the_conduction_band_bottom_percent": {"Ge 4p": 72, "I 5p": 16, "Eu 5d": 1, "Eu 4f": 1, "the rest": 11}, "shares_of_the_highest_filled_state_percent": {"Eu 4f": 96, "I 5p": 4}, "shares_of_the_lowest_empty_state_percent": {"Ge 4p": 76, "I 5p": 11, "Eu 5d": 2, "the rest": 11}, "other_spins_edge_below_the_valence_band_top_eV": 2.09, "other_spins_edge_above_the_conduction_band_bottom_eV": 0.01, "top_and_bottom_have_opposite_spins": false}, "ground_state": {"method": "r²SCAN+rVV10", "program": "our DFT code", "energy_above_hull_meV_per_atom": 17, "magnetic_order": "ferromagnetic", "kind_of_order_is_decided_in_this_method": false}, "notes_on_the_results": {"notes": ["Part of Eu 5d lies far down, among the s bands, which pull its lower mark down to −14.0 eV, and can pull its centre too, which comes out at −5.67 eV, so neither is given as a value.", "Part of Ge 4p lies far down, among the s bands, which pull its lower mark down to −12.5 eV, and can pull its centre too, which comes out at −5.49 eV, so neither is given as a value.", "The remaining notes are on the crystal's structure and ground state.", "The magnetic order is undecided, since the lowest states are too close to rank with confidence."]}, "run_times": {"this_property": ["Our DFT code, r²SCAN+rVV10 single point with density of states (9 atoms, 196 k-points, 1,183-point k-mesh for the density of states, spin-polarised): 3.6 min on 16 vCPUs (Intel Xeon)."]}}